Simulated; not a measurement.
{"property": "energy of slip along a plane", "host": "PbTe", "host_structure": "rock-salt", "slip": "slip by 1/2[1 1 0] on (0 0 1)", "series": ["The slip by 1/2[1 1 0] on (0 0 1) in rock-salt crystals", "Slip in rock-salt PbTe"], "definition": "It's the generalised stacking-fault energy: the excess over the perfect crystal, for each unit of area, as the crystal above a plane slips on that below. Its highest value is the unstable fault energy, and isn't a dislocation's Peierls barrier. On the straight path the atoms and the cell relax only along the normal. Its second half mirrors its first. No atom relaxes along the vector, and the plane keeps its smallest cell, so a lower route may exist. Where the plane has unlike gaps between its layers of atoms, the curve is for one of them, which the structure shows.", "method": "r²SCAN, with plane waves and PAW, in a leaning periodic cell of 14 atoms with no vacuum, and one slip plane in its 23 Å. The learned potential PET-MAD mapped 187 shifts, up to 1.6 Å to either side of the straight path. It found no route over 4% lower, and r²SCAN's top fell by under 2% when it was shaken and freed sideways. The plane waves faded out smoothly about a cutoff of 330 eV, with Gaussian smearing of 0.05 eV, and energies are taken to zero width. It was relaxed on 6×6×2 (generalised) k-points, and its energy is on 10×10×4 (generalised). The DFT code's search for lower electronic states ran on each final structure, and included magnetic ones. HSE06, PBEsol and LDA repeated the highest points as single points on r²SCAN's structures, at 300, 300 and 300 eV. The structures were scaled by 0.986 for PBEsol and 0.976 for LDA, which brings the pure host to that functional's own volume. HSE06 took the coarser mesh, and its energies add r²SCAN's change from that to the finer one. There is no spin–orbit coupling, and no vibration or temperature. Neighbours are listed out to 3.99 Å, or to 1.22 times the nearest one's distance if that is more.", "known_errors": "The energy of slip hasn't been checked against measurements. Cells half as long again moved six curves' tops by 0.3% on average. A search on a wider grid, with about four times the points, found no lower unbroken path for any of 20 curves drawn at random.", "geometry_r2SCAN": {"vector_in_the_printed_cells_ang": [0.0, 4.621, 0.0], "its_length_ang": 4.621, "gap_between_the_atomic_planes_ang": 3.267}, "straight_path": {"highest_energy_mJ_per_m2": {"r2SCAN": 264, "HSE06": 266, "PBEsol": 285, "LDA": 311}, "agreement": "The methods agree on the sign. They span 47, or 17% of their mean size.", "its_share_of_the_vector": 0.5, "steepest_slope_r2SCAN_GPa": 1.91, "curve_r2SCAN": {"share_of_the_vector": [0.062, 0.125, 0.188, 0.25, 0.312, 0.375, 0.438, 0.5], "energy_mJ_per_m2": [13.6, 51.0, 103, 157, 203, 237, 257, 264], "restoring_stress_GPa": [0.93, 1.63, 1.91, 1.79, 1.41, 0.95, 0.48, 0.0], "expansion_along_the_normal_ang": [-0.01, -0.03, -0.02, -0.02, 0.03, 0.08, 0.1, 0.12], "gap_on_the_mesh_eV": [1.06, 0.97, 0.9, 0.86, 0.85, 0.85, 0.84, 0.85], "shortest_distance_across_the_plane_ang": ["Pb–Te 3.28", "Pb–Te 3.34", "Pb–Te 3.44", "Te–Pb 3.57", "Pb–Te 3.74", "Pb–Te 3.91", "Te–Pb 4.07", "Te–Te 4.17"]}, "at_the_highest_point_r2SCAN": {"on_the_coarser_mesh_mJ_per_m2": 262, "nearest_inequivalent_atoms": [{"element": "Pb", "height_ang": -1.86, "neighbours_ang": "1 Te at 3.090, 4 Te at 3.268", "bader_charge_e": 0.76}, {"element": "Te", "height_ang": -1.78, "neighbours_ang": "1 Pb at 3.113, 4 Pb at 3.268", "bader_charge_e": -0.77}, {"element": "Te", "height_ang": 1.69, "neighbours_ang": "1 Pb at 3.113, 4 Pb at 3.268", "bader_charge_e": -0.77}, {"element": "Pb", "height_ang": 1.78, "neighbours_ang": "1 Te at 3.090, 4 Te at 3.268", "bader_charge_e": 0.76}, {"element": "Pb", "height_ang": 4.81, "neighbours_ang": "1 Te at 3.113, 4 Te at 3.268, 1 Te at 3.393", "bader_charge_e": 0.76}, {"element": "Te", "height_ang": 4.87, "neighbours_ang": "1 Pb at 3.090, 4 Pb at 3.268, 1 Pb at 3.361", "bader_charge_e": -0.76}], "cell_ang": [[4.621, 0.0, 0.0], [0.0, 4.621, 0.0], [-2.31, 0.0, 22.988]], "atoms_ang": ["Pb 2.310 2.310 1.522", "Te 0.000 0.000 1.551", "Pb 0.000 0.000 4.945", "Te 2.310 2.310 4.884", "Pb 2.310 2.310 7.974", "Te 0.000 0.000 8.057", "Pb 0.000 2.310 11.614", "Te 2.310 0.000 11.530", "Pb 2.310 0.000 14.643", "Te 0.000 2.310 14.704", "Pb 0.000 2.310 18.065", "Te 2.310 0.000 18.036", "Pb 2.310 0.000 21.288", "Te 0.000 2.310 21.288"]}}, "perfect_crystal_r2SCAN": {"space_group": "Fm-3m (225)", "unstrained_cell_to_which_the_indices_refer": {"a_ang": 6.535, "b_ang": 6.535, "c_ang": 6.535, "alpha": 90.0, "beta": 90.0, "gamma": 90.0}, "bulk_modulus_at_fixed_shape_and_sites_GPa": 42, "unstrained_gap_eV": 1.09, "atoms": [{"element": "Pb", "neighbours_ang": "6 Te at 3.267", "bader_charge_e": 0.78}, {"element": "Te", "neighbours_ang": "6 Pb at 3.267", "bader_charge_e": -0.78}]}, "run_times": ["r²SCAN relaxation of the perfect crystal, in the DFT code (2 atoms): 7 s on 8 vCPUs (AMD EPYC).", "a search of paths of slip on the learned potential PET-MAD (8 atoms): 32 s on 16 vCPUs (AMD EPYC).", "r²SCAN single points of the perfect crystal, in the DFT code (14 atoms): 66 s on 8 vCPUs (AMD EPYC 9755).", "r²SCAN relaxations and single points along a slip, in the DFT code, 2 runs (14 atoms): 191 to 1,031 s each on 16 vCPUs (AMD EPYC 9755).", "HSE06 single points on r²SCAN's structures, in the DFT code (14 atoms): 550 s on 16 vCPUs (AMD EPYC 9755).", "PBEsol search for the perfect crystal's volume, in the DFT code (2 atoms): 6 s on 8 vCPUs (AMD EPYC 9755).", "PBEsol single points on r²SCAN's structures, in the DFT code (14 atoms): 55 s on 16 vCPUs (Intel Xeon 6975P-C).", "LDA search for the perfect crystal's volume, in the DFT code (2 atoms): 6 s on 8 vCPUs (AMD EPYC 9755).", "LDA single points on r²SCAN's structures, in the DFT code (14 atoms): 43 s on 16 vCPUs (AMD EPYC 9755)."]}